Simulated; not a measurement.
{"subject": "Diffusion of S in place of Si, with one Si vacancy, along the (103)[010] symmetric tilt boundary of WSi2 (C11b)", "series": ["Vacancies, alone or with a guest, diffusing along the (103)[010] symmetric tilt boundary of WSi2 (C11b), in which the moving element changes", "Diffusion of S in place of Si, with one Si vacancy, along grain boundaries of WSi2 (C11b), in which the boundary changes"], "method": "Plane-wave PAW r²SCAN, at a cutoff of 330 eV, with no spin–orbit coupling, zero-point energy, tunnelling or entropy. The periodic cell has 210 sites and one defect, 10.1 Å from its images. Its size is fixed, as are the atoms at its second boundary, 14.2 Å away. The perfect crystal's cell has 81 sites, and meshes that are about as dense. The perfect crystal's lowest form was also relaxed in r²SCAN in a cell of 432 sites. That changes its lowest energy by -0.25 eV in r²SCAN, -0.20 eV in PBEsol and -0.20 eV in RPBE, and the segregation energies count from there. The perfect crystal's barriers are still the smaller cell's. A learned potential proposed the defect's forms and the hops between them, some of several atoms at once, within about 4.5 Å of the boundary. An optimiser of ours then relaxed on r²SCAN's forces the forms that might be lowest, and the forms and saddles of the lowest routes, aiming at 0.03 eV/Å, on 4 k-points and with a Gaussian smearing of 0.25 eV. Those runs had no spin. It passed by those of the host's hops that the potential, corrected by the case's DFT results, put about 0.3 eV or more under their route's top. For some lesser hop it found only a path that stays under the route's top, and no saddle. Hops in which atoms pass from site to site in a ring round the cell, or that take an antisite about half its width from the rest of the defect, were left out. Each relaxed hop was traced from end to end, in steps that move no atom by more than about 1 Å, so a short one may have no points but its ends and its top. No frequencies were calculated. Each energy is a single point on 19 k-points, with a search for lower electronic states, extrapolated from a smearing of 0.15 eV. There the program solves a few k-points and interpolates to the rest, and the search's trials take a coarser mesh. The other methods are such single points on r²SCAN's deciding structures, on 19 k-points, scaled to their own volume of WSi2: PBEsol (330 eV, lengths × 0.9988) and RPBE (330 eV, lengths × 1.011). Lengths, charges and moments are r²SCAN's. A route is a chain of hops that carries S on without end, at least partly along the named direction, and its migration barrier is its highest point over that defect's lowest form. A guest and its vacancy or extra atom travel together, within about half the cell's width, so routes on which they part are left out. Of the host's atoms only Si was sent from site to site, so forms and routes with antisites weren't sought, though any that turned up count. They could raise or lower the barrier. Each migration barrier counts from the lowest state in its own cell, so where the boundary binds the mover it can have a higher one than the crystal and still carry more.", "known_errors": "In random cases without a gap, a second search, twice as hard and on another potential, changed the easiest direction's value by 0.03 eV on average (2% of the mean value), and by over 0.1 eV in 4 of 32, and the other direction's by 0.02 eV on average (1% of the mean value), and by over 0.1 eV in 3 of 32. In tests, mostly of metals' grain boundaries, a new search in a cell of about twice the area changed the easiest direction's value by 0.15 eV on average (8% of the mean value), and by over 0.1 eV in 7 of 12, and the other direction's by 0.13 eV on average (6% of the mean value), and by over 0.1 eV in 3 of 11. One ordered boundary or interface at 0 K isn't a real one, which is more disordered and has many routes. In MoSi2 and WSi2 a defect's energy can converge slowly with the cell's size. So a weak binding's sign may differ at a lower coverage. ", "lab_check": "Too few measurements could be compared to pass or fail our migration barriers in conducting compounds. The mean error of r²SCAN was 1.56 eV for 3 loosely measured activation energies of guests in films of TiN (205% of their size, with all of ours too high). Such measurements disagree widely, and a film may have open gaps between its grains.", "clean_boundary": {"method": "r²SCAN", "crystal": "C11b", "disorientation_deg": 78.16, "energy_J_m2": 0.89, "excess_volume_A": 0.03, "work_of_separation_J_m2": 4.23, "roomiest_hole_radius_A": 1.75, "roomiest_hole_radius_in_the_bulk_A": 1.74, "repeat_in_coincidence_cells": 1, "found_by": "A search of 1,704 trials on interatomic potentials, ranked by the learned PET-MAD, varied the grains' slide, the boundary's number of atoms and its repeat, at the crystal's composition. r²SCAN relaxed the lowest candidates, and this is the lowest of those that ended soundly, or the simplest that ties with it."}, "in_the_perfect_crystal": [{"defect": "S in place of Si, with one Si vacancy", "searched": {"PET-MAD": {"starts": 42, "forms": 12, "paths": 23}, "r²SCAN": {"forms": 3, "paths": 2, "further_tops_looked_at": 1}}, "forms": [{"form": "A", "S": {"neighbours_A": {"W": [2.46, 2.46, 2.47, 2.47]}, "next_atom_beyond_those_A": 2.88, "Voronoi_volume_A3": 15.8, "from_the_nearest_Si_site_A": 0.39, "Bader_charge_e": -0.94}, "emptiest_Si_site_before_it_was_emptied": {"neighbours_A": {"Si": [2.58, 2.63, 2.63, 2.63, 2.63, 3.21, 3.21, 3.21, 3.21], "W": [2.61, 2.61, 2.61, 2.61, 2.61]}, "next_atom_beyond_those_A": 4.12, "Voronoi_volume_A3": 13.4}, "nearest_atom_to_that_site_now_A": 2.19, "S_to_that_A": 2.19, "over_the_lowest_form_eV": {"r²SCAN": 0.0}}, {"form": "B", "S": {"neighbours_A": {"W": [2.42, 2.58, 2.58, 2.58, 2.86], "Si": [2.65, 2.65, 2.7, 2.86, 3.03, 3.03]}, "next_atom_beyond_those_A": 3.38, "Voronoi_volume_A3": 15.2, "from_the_nearest_Si_site_A": 0.24, "Bader_charge_e": -0.89}, "emptiest_Si_site_before_it_was_emptied": {"neighbours_A": {"Si": [2.58, 2.63, 2.63, 2.63, 2.63, 3.21, 3.21, 3.21, 3.21], "W": [2.61, 2.61, 2.61, 2.61, 2.61]}, "next_atom_beyond_those_A": 4.12, "Voronoi_volume_A3": 13.4}, "nearest_atom_to_that_site_now_A": 2.41, "S_to_that_A": 2.41, "over_the_lowest_form_eV": {"r²SCAN": 0.41}}, {"form": "C", "S": {"neighbours_A": {"W": [2.52, 2.52, 2.56, 2.56, 2.66], "Si": [2.61, 2.68, 2.68, 2.76, 2.76]}, "next_atom_beyond_those_A": 3.23, "Voronoi_volume_A3": 13.8, "from_the_nearest_Si_site_A": 0.09, "Bader_charge_e": -0.95}, "emptiest_Si_site_before_it_was_emptied": {"neighbours_A": {"Si": [2.58, 2.63, 2.63, 2.63, 2.63, 3.21, 3.21, 3.21, 3.21], "W": [2.61, 2.61, 2.61, 2.61, 2.61]}, "next_atom_beyond_those_A": 4.12, "Voronoi_volume_A3": 13.4}, "nearest_atom_to_that_site_now_A": 2.43, "S_to_that_A": 3.16, "over_the_lowest_form_eV": {"r²SCAN": 0.57}}], "main_hops": [{"hop": 1, "between_forms": ["B", "B"], "atoms_that_move_A": [["S", 2.19]], "S_at_the_top": {"neighbours_A": {"Si": [2.35, 2.36], "W": [2.37, 2.37]}, "next_atom_beyond_those_A": 2.74, "Voronoi_volume_A3": 16.3, "Bader_charge_e": -1.08}, "top_over_its_two_ends_eV": {"r²SCAN": [0.72, 0.72]}, "top_over_the_lowest_form_eV": {"r²SCAN": 1.13}}, {"hop": 2, "between_forms": ["B", "C"], "atoms_that_move_A": [["Si", 2.45]], "Si_at_the_top": {"neighbours_A": {"Si": [2.35, 2.37], "W": [2.38, 2.4]}, "next_atom_beyond_those_A": 2.83, "Voronoi_volume_A3": 16.4, "Bader_charge_e": 0.05}, "top_over_its_two_ends_eV": {"r²SCAN": [0.87, 0.71]}, "top_over_the_lowest_form_eV": {"r²SCAN": 1.28}}], "lowest_route_in_any_direction": {"hops_in_a_repeat": 10, "repeat_A": 4.54, "highest_hop": 2, "migration_barrier_eV": {"r²SCAN": 1.28, "PBEsol": 1.22, "RPBE": 1.17}}}], "at_the_boundary": [{"defect": "S in place of Si, with one Si vacancy", "searched": {"PET-MAD": {"starts": 118, "forms": 96, "paths": 278}, "r²SCAN": {"forms": 20, "paths": 17, "further_tops_looked_at": 14}}, "forms": [{"form": "A", "S": {"height_A": 1.73, "neighbours_A": {"W": [2.46, 2.46, 2.47, 2.47]}, "next_atom_beyond_those_A": 2.87, "Voronoi_volume_A3": 15.7, "from_the_nearest_Si_site_A": 0.4, "Bader_charge_e": -0.95}, "emptiest_Si_site_before_it_was_emptied": {"height_A": 0.0, "neighbours_A": {"Si": [2.58, 2.58, 2.67, 2.67, 3.21, 3.21, 3.24, 3.24], "W": [2.58, 2.58, 2.64, 2.64, 2.64, 2.64]}, "next_atom_beyond_those_A": 4.07, "Voronoi_volume_A3": 13.5}, "nearest_atom_to_that_site_now_A": 2.18, "S_to_that_A": 2.18, "over_the_lowest_form_eV": {"r²SCAN": 0.0}}, {"form": "B", "S": {"height_A": 0.0, "neighbours_A": {"W": [2.33, 2.39, 2.39], "Si": [2.43]}, "next_atom_beyond_those_A": 2.7, "Voronoi_volume_A3": 14.4, "from_the_nearest_Si_site_A": 0.52, "Bader_charge_e": -0.97}, "emptiest_Si_site_before_it_was_emptied": {"height_A": 0.0, "neighbours_A": {"Si": [2.58, 2.58, 2.67, 2.67, 3.21, 3.21, 3.24, 3.24], "W": [2.58, 2.58, 2.64, 2.64, 2.64, 2.64]}, "next_atom_beyond_those_A": 4.07, "Voronoi_volume_A3": 13.5}, "nearest_atom_to_that_site_now_A": 2.45, "S_to_that_A": 2.71, "over_the_lowest_form_eV": {"r²SCAN": 0.61}}, {"form": "C", "S": {"height_A": 0.11, "neighbours_A": {"W": [2.49, 2.56, 2.61, 2.73], "Si": [2.64, 2.72, 2.72, 2.8, 2.84, 3.04, 3.07]}, "next_atom_beyond_those_A": 3.23, "Voronoi_volume_A3": 15.5, "from_the_nearest_Si_site_A": 0.17, "Bader_charge_e": -0.89}, "emptiest_Si_site_before_it_was_emptied": {"height_A": 2.03, "neighbours_A": {"Si": [2.59, 2.62, 2.62, 2.63, 2.63, 3.21, 3.21, 3.22, 3.24], "W": [2.61, 2.61, 2.62, 2.62, 2.62]}, "next_atom_beyond_those_A": 4.05, "Voronoi_volume_A3": 13.5}, "nearest_atom_to_that_site_now_A": 2.43, "S_to_that_A": 2.47, "over_the_lowest_form_eV": {"r²SCAN": 0.72}}, {"form": "D", "S": {"height_A": 1.9, "neighbours_A": {"W": [2.48, 2.58, 2.6, 2.6, 2.81], "Si": [2.64, 2.65, 2.71, 2.8, 3.06, 3.13]}, "next_atom_beyond_those_A": 3.33, "Voronoi_volume_A3": 15.3, "from_the_nearest_Si_site_A": 0.19, "Bader_charge_e": -0.87}, "emptiest_Si_site_before_it_was_emptied": {"height_A": 0.0, "neighbours_A": {"W": [2.6, 2.6, 2.63, 2.63], "Si": [2.62, 2.62, 2.62, 2.62, 2.67, 2.67, 3.2, 3.2, 3.21, 3.21]}, "next_atom_beyond_those_A": 4.07, "Voronoi_volume_A3": 13.6}, "nearest_atom_to_that_site_now_A": 2.43, "S_to_that_A": 2.43, "over_the_lowest_form_eV": {"r²SCAN": 1.1}}, {"form": "E", "S": {"height_A": 0.2, "neighbours_A": {"W": [2.45, 2.47, 2.52, 2.54, 2.83, 2.93], "Si": [2.51, 2.7, 2.75, 2.75]}, "next_atom_beyond_those_A": 3.15, "Voronoi_volume_A3": 13.7, "from_the_nearest_Si_site_A": 0.2, "Bader_charge_e": -0.93}, "emptiest_Si_site_before_it_was_emptied": {"height_A": 2.03, "neighbours_A": {"Si": [2.58, 2.62, 2.62, 2.63, 2.63, 3.2, 3.21, 3.21, 3.21], "W": [2.61, 2.61, 2.61, 2.62, 2.62]}, "next_atom_beyond_those_A": 4.06, "Voronoi_volume_A3": 13.5}, "nearest_atom_to_that_site_now_A": 2.43, "S_to_that_A": 3.99, "over_the_lowest_form_eV": {"r²SCAN": 1.67}}], "main_hops": [{"hop": 1, "between_forms": ["D", "one that isn't listed"], "atoms_that_move_A": [["Si", 2.68]], "Si_at_the_top": {"height_A": 0.04, "neighbours_A": {"W": [2.38, 2.43], "Si": [2.51, 2.59, 2.64], "S": [2.74]}, "next_atom_beyond_those_A": 3.05, "Voronoi_volume_A3": 16.3, "Bader_charge_e": 0.21}, "top_over_the_lowest_form_eV": {"r²SCAN": 1.9}}, {"hop": 2, "between_forms": ["D", "C"], "atoms_that_move_A": [["S", 2.28]], "S_at_the_top": {"height_A": 0.64, "neighbours_A": {"Si": [2.32, 2.49], "W": [2.38, 2.39]}, "next_atom_beyond_those_A": 2.9, "Voronoi_volume_A3": 16.8, "Bader_charge_e": -1.01}, "top_over_its_two_ends_eV": {"r²SCAN": [0.85, 1.23]}, "top_over_the_lowest_form_eV": {"r²SCAN": 1.95}}, {"hop": 3, "between_forms": ["B", "E"], "atoms_that_move_A": [["Si", 2.34]], "Si_at_the_top": {"height_A": 0.87, "neighbours_A": {"W": [2.39, 2.4, 2.4, 2.4]}, "next_atom_beyond_those_A": 3.01, "Voronoi_volume_A3": 17.3, "Bader_charge_e": 0.02}, "top_over_its_two_ends_eV": {"r²SCAN": [1.86, 0.8]}, "top_over_the_lowest_form_eV": {"r²SCAN": 2.47}}], "lowest_route_along_[010]": {"hops_in_a_repeat": 6, "repeat_A": {"[010]": 3.21, "[-301]": 0.0}, "highest_hop": 2, "migration_barrier_eV": {"r²SCAN": 1.95, "PBEsol": 1.83, "RPBE": 1.69}}, "lowest_route_along_[-301]": {"hops_in_a_repeat": 18, "repeat_A": {"[010]": 1.61, "[-301]": 6.2}, "highest_hop": 3, "migration_barrier_eV": {"r²SCAN": 2.47, "PBEsol": 2.08, "RPBE": 1.94}}}], "result": {"in the perfect crystal": {"migration_barrier_eV": {"r²SCAN": 1.28, "PBEsol": 1.22, "RPBE": 1.17}}, "along [010]": {"migration_barrier_eV": {"r²SCAN": 1.95, "PBEsol": 1.83, "RPBE": 1.69}}, "along [-301]": {"migration_barrier_eV": {"r²SCAN": 2.47, "PBEsol": 2.08, "RPBE": 1.94}}, "segregation_energy_eV_negative_if_bound": {"r²SCAN": -1.23, "PBEsol": -1.12, "RPBE": -1.06}, "easiest_top_over_the_lowest_state_in_the_perfect_crystal_eV": {"r²SCAN": 0.72, "PBEsol": 0.71, "RPBE": 0.63}, "easiest_direction_less_the_perfect_crystal_eV": {"r²SCAN": 0.67, "PBEsol": 0.61, "RPBE": 0.52}, "agreement": "The methods agree on the sign. In r²SCAN, PBEsol and RPBE the migration barrier is higher along the boundary. They span 0.15 eV, or 22% of the largest.", "with_the_segregation_energy_counted": {"about": "That difference plus the segregation energy is the change in the activation energy of the flux that this defect carries, while it's dilute and in equilibrium with the perfect crystal. A strongly bound one soon fills its sites, and then gains less. Another defect may carry more.", "easiest_direction_less_the_perfect_crystal_eV": {"r²SCAN": -0.56, "PBEsol": -0.51, "RPBE": -0.53}, "agreement": "The methods agree on the sign. In r²SCAN, PBEsol and RPBE that flux has a lower activation energy along the boundary. They span 0.05 eV, or 9% of the largest."}, "log10_rates": {"about": "The common logarithm of (kT/h) exp(−E/kT), per second, with that migration barrier as E. The prefactor is assumed, and entropies and correlation are left out, so it may be off by a few powers of ten. It's for a defect that is already there.", "at_100_C": {"easiest direction": {"r²SCAN": -13.4, "PBEsol": -11.8, "RPBE": -9.9, "spread": 3.5}, "perfect crystal": {"r²SCAN": -4.4, "PBEsol": -3.6, "RPBE": -2.9, "spread": 1.5}}, "at_400_C": {"easiest direction": {"r²SCAN": -1.5, "PBEsol": -0.6, "RPBE": 0.5, "spread": 2.0}, "perfect crystal": {"r²SCAN": 3.6, "PBEsol": 4.0, "RPBE": 4.4, "spread": 0.8}}}}, "structures": {"of": "S in place of Si, with one Si vacancy, at the boundary, relaxed in r²SCAN", "cell_A": [[8.029, -6.1993, 0.0], [8.029, 6.1993, 0.0], [0.0, 0.0, 28.3494]], "boundary_at_z_A": 14.17, "symbols": "W W W W W Si Si Si Si Si Si Si Si Si Si W W W W W W W W W W W W W W W W W W W W W W W W W W W W W W W W W W W W W W W W W W W W W W W W W W W W W W W W W W W W W W W W W Si Si Si Si Si Si Si Si Si Si Si Si Si Si Si Si Si Si Si Si Si Si Si Si Si Si Si Si Si Si Si Si Si Si Si Si Si Si Si Si Si Si Si Si Si Si Si Si Si Si Si Si Si Si Si Si Si Si Si Si Si Si Si Si Si Si Si Si Si Si Si Si Si Si Si Si Si Si Si Si Si Si Si Si Si Si Si Si Si Si Si Si Si Si Si Si Si Si Si Si Si Si Si Si Si Si Si Si Si Si Si Si Si Si Si Si Si Si Si Si Si Si Si Si Si Si Si Si S", "lowest_form_A": [[1.61, 2.52, 0.0], [4.82, 2.52, 0.0], [8.03, 2.52, 0.0], [11.24, 2.52, 0.0], [14.45, 2.52, 0.0], [0.0, 0.5, 0.0], [0.0, 4.56, 0.0], [3.21, 0.5, 0.0], [3.21, 4.56, 0.0], [6.42, 0.5, 0.0], [6.42, 4.56, 0.0], [9.64, 0.5, 0.0], [9.64, 4.56, 0.0], [12.85, 0.5, 0.0], [12.85, 4.56, 0.0], [1.61, 0.03, 2.04], [0.0, 3.74, 4.06], [0.0, 1.25, 6.08], [1.61, 4.95, 8.1], [1.61, 2.46, 10.12], [-0.03, 6.18, 12.09], [-0.01, 3.66, 14.16], [-0.05, 6.2, 16.25], [1.61, 2.49, 18.21], [1.61, 4.96, 20.25], [0.0, 1.26, 22.27], [-0.0, 3.75, 24.3], [1.6, 0.03, 26.31], [4.82, 0.03, 2.04], [3.21, 3.74, 4.06], [3.21, 1.25, 6.08], [4.82, 4.96, 8.1], [4.82, 2.46, 10.12], [3.24, 6.18, 12.09], [3.22, 3.66, 14.16], [3.26, 6.2, 16.25], [4.82, 2.47, 18.23], [4.82, 4.96, 20.25], [3.21, 1.26, 22.27], [3.21, 3.75, 24.3], [4.82, 0.03, 26.31], [8.03, 0.03, 2.04], [6.42, 3.74, 4.06], [6.42, 1.25, 6.08], [8.03, 4.96, 8.1], [8.03, 2.47, 10.13], [6.41, 6.18, 12.15], [6.42, 3.7, 14.18], [6.44, 6.18, 16.21], [8.04, 2.48, 18.23], [8.03, 4.97, 20.25], [6.42, 1.26, 22.27], [6.42, 3.75, 24.3], [8.03, 0.03, 26.31], [11.24, 0.03, 2.04], [9.64, 3.74, 4.06], [9.64, 1.25, 6.08], [11.24, 4.96, 8.1], [11.24, 2.47, 10.13], [9.64, 6.19, 12.13], [9.64, 3.72, 14.18], [9.64, 6.19, 16.21], [11.23, 2.48, 18.23], [11.24, 4.97, 20.25], [9.63, 1.26, 22.27], [9.64, 3.75, 24.3], [11.24, 0.03, 26.31], [14.45, 0.03, 2.04], [12.85, 3.74, 4.06], [12.85, 1.25, 6.08], [14.45, 4.96, 8.1], [14.46, 2.46, 10.12], [12.86, 6.18, 12.15], [12.85, 3.7, 14.18], [12.83, 6.18, 16.21], [14.45, 2.47, 18.23], [14.45, 4.96, 20.25], [12.84, 1.26, 22.27], [12.85, 3.75, 24.3], [14.45, 0.03, 26.31], [1.61, 4.17, 2.03], [0.0, 2.09, 2.03], [1.61, 5.8, 4.05], [1.61, 1.68, 4.07], [1.61, 3.31, 6.07], [-0.0, 5.39, 6.09], [1.61, 0.83, 8.11], [0.0, 2.89, 8.12], [-0.03, 4.54, 10.09], [0.0, 0.42, 10.13], [-0.03, 2.02, 12.17], [1.61, 1.64, 14.18], [0.01, 2.06, 16.2], [1.61, 4.23, 16.12], [-0.0, 0.42, 18.21], [0.0, 4.54, 18.22], [-0.0, 2.91, 20.23], [1.61, 0.83, 20.25], [0.0, 5.4, 22.26], [1.61, 3.32, 22.28], [1.61, 1.69, 24.28], [1.61, 5.8, 24.3], [0.0, 2.09, 26.32], [1.61, 4.18, 26.32], [4.82, 4.17, 2.03], [3.21, 2.09, 2.03], [4.82, 5.8, 4.05], [4.82, 1.68, 4.07], [4.82, 3.31, 6.07], [3.21, 5.39, 6.09], [4.82, 0.82, 8.1], [3.21, 2.89, 8.12], [3.24, 4.54, 10.09], [3.21, 0.42, 10.13], [4.82, 4.12, 12.15], [3.24, 2.02, 12.17], [4.78, 5.71, 14.19], [4.81, 1.67, 14.19], [3.2, 2.06, 16.2], [4.8, 4.13, 16.2], [3.21, 0.42, 18.21], [3.21, 4.54, 18.22], [3.21, 2.91, 20.23], [4.82, 0.82, 20.25], [3.21, 5.4, 22.26], [4.82, 3.32, 22.28], [4.82, 1.69, 24.28], [4.82, 5.8, 24.3], [3.21, 2.09, 26.32], [4.82, 4.18, 26.32], [8.03, 4.17, 2.03], [6.42, 2.09, 2.03], [8.03, 5.8, 4.05], [8.03, 1.68, 4.07], [8.03, 3.31, 6.07], [6.43, 5.39, 6.09], [8.03, 0.82, 8.1], [6.42, 2.9, 8.12], [6.42, 4.53, 10.12], [6.43, 0.4, 10.14], [8.03, 4.12, 12.16], [6.42, 2.04, 12.17], [8.02, 5.72, 14.18], [8.05, 1.64, 14.18], [6.42, 2.05, 16.19], [8.04, 4.12, 16.2], [6.44, 0.41, 18.21], [6.43, 4.53, 18.23], [6.42, 2.9, 20.23], [8.03, 0.82, 20.25], [6.42, 5.4, 22.26], [8.03, 3.32, 22.28], [8.03, 1.69, 24.28], [8.03, 5.8, 24.3], [6.42, 2.09, 26.32], [8.03, 4.18, 26.32], [11.24, 4.17, 2.03], [9.64, 2.09, 2.03], [11.24, 5.8, 4.05], [11.24, 1.68, 4.07], [11.24, 3.31, 6.07], [9.64, 5.39, 6.09], [11.24, 0.82, 8.1], [9.64, 2.9, 8.12], [9.64, 4.52, 10.12], [9.64, 0.41, 10.12], [11.24, 4.12, 12.16], [9.64, 2.0, 12.21], [11.25, 5.72, 14.18], [11.22, 1.64, 14.18], [9.64, 1.99, 16.15], [11.23, 4.12, 16.2], [9.64, 0.41, 18.21], [9.63, 4.53, 18.23], [9.64, 2.9, 20.23], [11.24, 0.82, 20.25], [9.64, 5.4, 22.26], [11.24, 3.32, 22.28], [11.24, 1.69, 24.28], [11.24, 5.8, 24.3], [9.64, 2.09, 26.32], [11.24, 4.18, 26.32], [14.45, 4.17, 2.03], [12.85, 2.09, 2.03], [14.45, 5.8, 4.05], [14.45, 1.69, 4.07], [14.45, 3.31, 6.07], [12.84, 5.39, 6.09], [14.45, 0.82, 8.1], [12.85, 2.9, 8.12], [12.84, 4.53, 10.12], [12.84, 0.4, 10.14], [14.45, 4.12, 12.15], [12.85, 2.04, 12.17], [14.49, 5.71, 14.19], [14.46, 1.67, 14.19], [12.85, 2.05, 16.19], [14.46, 4.13, 16.2], [12.83, 0.41, 18.21], [12.84, 4.53, 18.23], [12.84, 2.9, 20.23], [14.45, 0.82, 20.25], [12.85, 5.4, 22.26], [14.45, 3.32, 22.28], [14.45, 1.69, 24.28], [14.45, 5.8, 24.3], [12.85, 2.09, 26.32], [14.45, 4.18, 26.32], [1.61, 4.37, 12.44]], "top_of_the_easiest_route_A": [[1.61, 2.52, 0.0], [4.82, 2.52, 0.0], [8.03, 2.52, 0.0], [11.24, 2.52, 0.0], [14.45, 2.52, 0.0], [0.0, 0.5, 0.0], [0.0, 4.56, 0.0], [3.21, 0.5, 0.0], [3.21, 4.56, 0.0], [6.42, 0.5, 0.0], [6.42, 4.56, 0.0], [9.64, 0.5, 0.0], [9.64, 4.56, 0.0], [12.85, 0.5, 0.0], [12.85, 4.56, 0.0], [1.69, 0.03, 2.04], [0.05, 3.75, 4.04], [0.06, 1.25, 6.06], [1.66, 4.97, 8.09], [1.71, 2.48, 10.06], [0.1, 6.21, 12.13], [-0.01, 3.72, 14.21], [-0.1, 6.19, 16.22], [1.55, 2.47, 18.24], [1.55, 4.96, 20.26], [-0.06, 1.25, 22.28], [-0.05, 3.75, 24.3], [1.52, 0.03, 26.31], [4.9, 0.03, 2.04], [3.26, 3.75, 4.05], [3.27, 1.25, 6.07], [4.88, 4.96, 8.09], [4.88, 2.47, 10.13], [3.29, 6.21, 12.12], [3.24, 3.77, 14.17], [3.12, 6.2, 16.23], [4.75, 2.47, 18.22], [4.76, 4.96, 20.26], [3.16, 1.25, 22.28], [3.16, 3.75, 24.3], [4.73, 0.03, 26.31], [8.11, 0.03, 2.04], [6.48, 3.75, 4.05], [6.48, 1.26, 6.07], [8.09, 4.97, 8.1], [8.08, 2.48, 10.11], [6.5, 6.16, 12.13], [6.42, 3.68, 14.19], [6.34, 6.19, 16.23], [7.97, 2.47, 18.24], [7.96, 4.96, 20.26], [6.36, 1.25, 22.28], [6.37, 3.75, 24.3], [7.94, 0.03, 26.31], [11.32, 0.03, 2.04], [9.69, 3.75, 4.05], [9.69, 1.26, 6.07], [11.31, 4.96, 8.08], [11.29, 2.47, 10.12], [9.76, 6.17, 12.07], [9.61, 3.72, 14.19], [9.54, 6.15, 16.26], [11.18, 2.47, 18.24], [11.18, 4.96, 20.26], [9.58, 1.25, 22.28], [9.58, 3.75, 24.3], [11.16, 0.03, 26.31], [14.53, 0.03, 2.03], [12.9, 3.75, 4.05], [12.9, 1.25, 6.07], [14.51, 4.97, 8.09], [14.47, 2.48, 10.07], [12.94, 6.18, 12.15], [12.84, 3.69, 14.18], [12.74, 6.18, 16.21], [14.39, 2.47, 18.24], [14.39, 4.96, 20.26], [12.79, 1.25, 22.28], [12.79, 3.75, 24.3], [14.37, 0.03, 26.31], [1.66, 4.17, 2.03], [0.05, 2.09, 2.03], [1.66, 5.8, 4.05], [1.66, 1.68, 4.06], [1.66, 3.31, 6.07], [0.06, 5.39, 6.08], [1.66, 0.82, 8.09], [0.06, 2.9, 8.11], [0.07, 4.47, 10.14], [0.06, 0.51, 10.18], [1.63, 4.1, 12.15], [1.6, 5.73, 14.16], [-0.07, 2.06, 16.27], [1.57, 4.1, 16.17], [-0.06, 0.4, 18.24], [-0.05, 4.53, 18.24], [-0.06, 2.9, 20.24], [1.55, 0.82, 20.26], [-0.06, 5.39, 22.27], [1.55, 3.32, 22.29], [1.55, 1.69, 24.29], [1.55, 5.8, 24.3], [-0.05, 2.09, 26.32], [1.56, 4.17, 26.32], [4.87, 4.17, 2.03], [3.26, 2.09, 2.03], [4.87, 5.8, 4.05], [4.87, 1.69, 4.07], [4.87, 3.31, 6.07], [3.27, 5.39, 6.09], [4.88, 0.82, 8.09], [3.26, 2.9, 8.12], [3.27, 4.54, 10.11], [3.27, 0.42, 10.11], [4.89, 4.15, 12.13], [3.23, 2.08, 12.13], [4.78, 5.7, 14.18], [4.76, 1.68, 14.16], [3.12, 2.04, 16.16], [4.76, 4.12, 16.2], [3.15, 0.41, 18.21], [3.15, 4.53, 18.24], [3.16, 2.9, 20.24], [4.76, 0.82, 20.26], [3.15, 5.39, 22.27], [4.76, 3.31, 22.29], [4.76, 1.69, 24.29], [4.76, 5.8, 24.3], [3.16, 2.09, 26.32], [4.77, 4.17, 26.32], [8.08, 4.17, 2.03], [6.47, 2.09, 2.03], [8.08, 5.8, 4.05], [8.08, 1.69, 4.07], [8.09, 3.32, 6.07], [6.48, 5.4, 6.08], [8.09, 0.82, 8.09], [6.48, 2.9, 8.11], [6.49, 4.54, 10.11], [6.48, 0.41, 10.12], [8.08, 4.14, 12.15], [6.47, 2.05, 12.15], [7.94, 5.71, 14.24], [8.03, 1.66, 14.17], [6.36, 2.03, 16.19], [7.97, 4.11, 16.22], [6.36, 0.42, 18.22], [6.36, 4.53, 18.25], [6.36, 2.9, 20.24], [7.97, 0.82, 20.26], [6.36, 5.39, 22.27], [7.97, 3.31, 22.29], [7.97, 1.69, 24.29], [7.98, 5.8, 24.3], [6.38, 2.09, 26.32], [7.98, 4.17, 26.32], [11.29, 4.17, 2.03], [9.68, 2.09, 2.03], [11.29, 5.8, 4.05], [11.3, 1.68, 4.07], [11.3, 3.31, 6.07], [9.69, 5.4, 6.09], [11.3, 0.82, 8.09], [9.7, 2.9, 8.11], [9.69, 4.54, 10.1], [9.69, 0.41, 10.12], [11.29, 4.12, 12.13], [9.69, 2.05, 12.14], [11.26, 5.71, 14.15], [11.24, 1.66, 14.16], [9.57, 2.04, 16.2], [11.18, 4.12, 16.2], [9.57, 0.42, 18.23], [9.57, 4.54, 18.24], [9.57, 2.9, 20.24], [11.18, 0.82, 20.26], [9.58, 5.39, 22.27], [11.18, 3.32, 22.29], [11.18, 1.69, 24.29], [11.19, 5.8, 24.3], [9.59, 2.09, 26.32], [11.19, 4.17, 26.32], [14.5, 4.17, 2.03], [12.89, 2.09, 2.03], [14.5, 5.8, 4.05], [14.51, 1.68, 4.06], [14.51, 3.31, 6.07], [12.91, 5.39, 6.09], [14.52, 0.82, 8.1], [12.92, 2.89, 8.12], [12.91, 4.53, 10.12], [12.9, 0.42, 10.12], [14.56, 4.08, 12.14], [12.97, 2.04, 12.13], [14.47, 5.72, 14.16], [14.4, 1.64, 14.2], [12.78, 2.05, 16.22], [14.39, 4.14, 16.21], [12.78, 0.41, 18.23], [12.78, 4.53, 18.24], [12.78, 2.9, 20.25], [14.39, 0.82, 20.27], [12.79, 5.39, 22.27], [14.4, 3.31, 22.29], [14.4, 1.69, 24.29], [14.4, 5.8, 24.3], [12.8, 2.09, 26.32], [14.4, 4.17, 26.32], [0.74, 1.56, 13.53]]}, "run_times": ["search for forms and paths on the learned potential PET-MAD (209 atoms): 2,275 s on 16 vCPUs (AMD EPYC).", "r²SCAN relaxations of forms, paths and saddles in the DFT code, 62 runs (80 to 209 atoms): 101 to 3,582 s each on 8 vCPUs (AMD EPYC, AMD EPYC 9755, Intel Xeon, Intel Xeon 6975P-C, Intel Xeon Platinum 8259CL, Intel Xeon Platinum 8488C).", "search for forms and paths on the learned potential PET-MAD, 14 runs (80 to 209 atoms): 2 to 382 s each on 8 vCPUs (AMD EPYC, Intel Xeon).", "r²SCAN single point, with a search for lower electronic states, in the DFT code, 10 runs (209 to 432 atoms): 30 to 51 s each on one H100.", "PBEsol stresses of the perfect crystal, for its lattice, in the DFT code (3 atoms): 22 s on 16 vCPUs (AMD EPYC).", "PBEsol single point, with a search for lower electronic states, in the DFT code, 6 runs (209 to 432 atoms): 21 to 29 s each on one H100.", "RPBE stresses of the perfect crystal, for its lattice, in the DFT code (3 atoms): 25 s on 16 vCPUs (AMD EPYC).", "RPBE single point, with a search for lower electronic states, in the DFT code, 6 runs (209 to 432 atoms): 21 to 36 s each on one H100.", "r²SCAN single point, with a search for lower electronic states, in the DFT code (210 atoms): 636 s on 16 vCPUs (AMD EPYC).", "PBEsol single point, with a search for lower electronic states, in the DFT code (210 atoms): 320 s on 16 vCPUs (AMD EPYC).", "RPBE single point, with a search for lower electronic states, in the DFT code (210 atoms): 329 s on 16 vCPUs (AMD EPYC).", "r²SCAN single point, with a search for lower electronic states, in the DFT code, 7 runs (80 to 81 atoms): 194 to 678 s each on 8 vCPUs (AMD EPYC, Intel Xeon).", "PBEsol single point, with a search for lower electronic states, in the DFT code, 4 runs (80 to 81 atoms): 75 to 192 s each on 8 vCPUs (AMD EPYC, Intel Xeon).", "RPBE single point, with a search for lower electronic states, in the DFT code, 4 runs (80 to 81 atoms): 96 to 318 s each on 8 vCPUs (AMD EPYC, Intel Xeon).", "r²SCAN relaxation (80 atoms): 57 s on 8 vCPUs (Intel Xeon).", "r²SCAN relaxation (431 atoms): 17 s on one H100."]}